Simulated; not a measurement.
{"formula": "BaMnC", "space_group": "P4/nmm", "property": "Bader charges", "method": {"name": "r²SCAN+rVV10, with Bader's analysis of the density", "program": "our DFT code", "known_error": "In our tests on over 100 crystals, our DFT code's and VASP's mean charges of an element differed by 0.01 e in the median, and by about 0.3 e at most, in perchlorates, where our DFT code's match a calculation with all the electrons."}, "notes": ["A Bader charge is not an oxidation state: in a salt it's usually smaller, and in an alloy it also counts how the atoms share the space.", "Our own script averages the atoms' charges, and gives any maximum of the density on a bond between two like atoms of a non-metal or metalloid to those atoms.", "Electrons between the atoms, as in an electride, count as an atom's unless the density has a maximum there.", "The remaining notes are on the crystal's structure and ground state.", "r²SCAN+rVV10 can give a metal moments that are too large, or that the real one lacks, and can choose the wrong order."], "structure": {"origin_choice": 2, "cell": {"a": 3.54, "c": 9.76}, "sites": [["Ba", "2c", 0.25, 0.25, 0.2893], ["Mn", "2a", 0.75, 0.25, 0], ["C", "2c", 0.25, 0.25, 0.9028]], "relaxed_in": "r²SCAN+rVV10", "starting_structure": "a guess, made by putting other elements into a known structure and scaling its cell"}, "values": {"mean_charges_e": {"Ba": 0.74, "Mn": 0.85, "C": -1.59}, "mean_basin_volumes_Å3": {"Ba": 36.0, "Mn": 9.9, "C": 15.3}}, "ground_state": {"method": "r²SCAN+rVV10", "program": "our DFT code", "energy_above_hull_meV_per_atom": 50, "magnetic_order": "antiferromagnetic"}, "run_times": {"this_property": ["Our DFT code, r²SCAN+rVV10 single point with Bader charges (12 atoms, 392 k-points, spin-polarised): 38 s on 16 vCPUs (Intel Xeon)."]}}